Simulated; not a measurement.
{"formula": "Rb2Po5", "space_group": "C2/m", "property": "plasma frequency and Fermi velocity", "method": {"name": "r²SCAN+rVV10", "program": "The DFT code and BoltzTraP2 26.3.1", "known_error": "In our tests on 28 metals, its plasma frequencies missed the measured ones by 13% in the median and were mostly too high, most of all in the magnets Fe and FeSn, at 1.7 and 2.6 times the measured."}, "notes": ["The remaining notes are on the crystal's structure and ground state.", "Nearly all the compounds of Po from which the hull is built are copies of like elements' compounds, so a missing competing phase is likelier than usual."], "caution": "Some of these results are doubtful; see the notes after them.", "structure": {"cell": {"a": 11.728, "b": 9.295, "c": 6.135, "beta": 118.35}, "sites": [["Rb", "4i", 0.3098, 0, 0.6356], ["Po", "2a", 0, 0, 0], ["Po", "8j", 0.0989, 0.2505, 0.7775]], "relaxed_in": "r²SCAN+rVV10", "starting_structure": "a guess, made by putting other elements into another crystal's structure, with its cell estimated from like compounds, by learned potentials and a fit to DFT's volumes"}, "values": {"plasma_frequency_eV": null, "rms_fermi_velocity_1e5_m_per_s": null, "resistivity_times_mean_free_path_1e-16_ohm_m2": null}, "ground_state": {"method": "r²SCAN+rVV10", "program": "dft", "energy_above_hull_meV_per_atom": 1, "magnetic_order": "none"}, "notes_on_the_results": {"notes": ["The sums over the Fermi surface are at 300 K, without spin–orbit coupling. The plasma frequency is Drude's, unscreened. All electrons are taken to have one mean free path λ, which isn't calculated. Correlations that make electrons heavier are left out. The figures below failed a check, so they are only a guide, and aren't given as values.", "The plasma frequency is 2.60 eV at 27° from [101], 0.86 along b and 0.61 at 12° from [10−1], with a root mean square of 1.62. The root-mean-square velocity is 6.90 × 10⁵ m/s. On their own k-mesh, these sums have 0.089 states per eV and atom at the Fermi level.", "The resistivity times λ is 63.9 × 10⁻¹⁶ Ω m² at 27° from [101], 318 along b and 576 at 11° from [10−1], with a harmonic mean of 146.", "These figures aren't settled: between the two densest k-meshes that were used, the lowest, the middle and the highest plasma frequency differ by 0.05, 0.00 and 0.22 eV, and their root mean square by 7%.", "These figures fail our check of the slopes at some points, where the interpolated ones are about 6% too shallow.", "The remaining notes are on the crystal's structure and ground state.", "The ground state's bands, in r²SCAN+rVV10, touch or overlap only slightly, and that functional can close a real gap."]}, "run_times": {"this_property": ["r²SCAN+rVV10 single point with band energies, 16 runs (7 atoms, 175 k-points): from 17 s (bands at 320 k-points) to 4.7 min (bands at 2,464 k-points) on 16 vCPUs, summing to 30 min.", "BoltzTraP2, band interpolation and Boltzmann transport, 4 runs (7 atoms): from 3 s (2 bands, 84 irreducible k-points) to 11 s (3 bands, 1,582 irreducible k-points) on 4 vCPUs (AMD EPYC), summing to 21 s.", "BoltzTraP2, band interpolation and Boltzmann transport, 2 runs (7 atoms, 3 bands): 49 s (4,202 irreducible k-points) and 6.6 min (12,322 irreducible k-points) on 32 vCPUs (AMD EPYC).", "Together these used 12 vCPU-hours."]}}